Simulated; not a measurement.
{"formula": "Mg3Cu13", "space_group": "P4mm", "property": "orbital make-up of the electronic states", "method": {"name": "r²SCAN, with Löwdin's projections of the states", "program": "our DFT code", "known_error": "In our tests on 61 crystals, our DFT code and VASP agreed within 0.05 eV on a centre and 1 point on a share nine times in ten, but another choice of orbitals often changes a share by 10 to 60% of itself, and typically moves a centre by 0.1 eV, or by 0.3 for an early metal's d and 0.7 for a metal's p."}, "notes": ["Our DFT code projects the states on free atoms' orbitals, made orthogonal by Löwdin's method, and our own script averages over energy, so counts and shares are approximate.", "A shell's centre is the mean energy of the middle 80% of its filled states, over all its element's atoms, and its marks are the means around their 10% and 90% points. Its count includes its share of the bonds, so a formally empty shell has one too.", "Energies are from the Fermi level, and states are counted down to −12 eV. A shell may have gaps between its marks, so its centre is a mean and needn't be a level. Weight in a distant band can pull a mark far out, and the centre too.", "Densities of states are of both spins, and are converged to about 5%, except beside narrow peaks and in dips. Those at the Fermi level are averaged over about 0.1 eV, so beside a steep edge they take in its tail."], "caution": "Some of these results are doubtful; see the notes after them.", "values": {"filled_shells": {"Cu 3d": {"electrons_per_atom": 9.8, "centre_eV": -3.1, "lower_mark_eV": -4.4, "upper_mark_eV": -2.0}}, "states_at_the_fermi_level_per_eV_per_atom": 0.25, "mean_states_per_eV_per_atom_in_ranges_from_the_fermi_level": {"−1.5 to 0 eV": 0.34, "−0.3 to 0 eV": 0.31, "0 to 0.3 eV": 0.24, "0 to 1.5 eV": 0.26}, "shares_at_the_fermi_level_percent": {"Cu 3d": 24, "the rest": 76}, "states_at_the_fermi_level_per_eV_per_atom_of_its_element": {"Cu 3d": 0.074}}, "structure": {"cell": {"a": 3.68, "c": 14.801}, "sites": [["Mg", "1a", 0, 0, 0], ["Mg", "1a", 0, 0, 0.2584], ["Mg", "1b", 0.5, 0.5, 0.5133], ["Cu", "1a", 0, 0, 0.5142], ["Cu", "1a", 0, 0, 0.7562], ["Cu", "1b", 0.5, 0.5, 0.0023], ["Cu", "1b", 0.5, 0.5, 0.2548], ["Cu", "1b", 0.5, 0.5, 0.7584], ["Cu", "2c", 0.5, 0, 0.1289], ["Cu", "2c", 0.5, 0, 0.3854], ["Cu", "2c", 0.5, 0, 0.6414], ["Cu", "2c", 0.5, 0, 0.8732]], "relaxed_in": "r²SCAN", "starting_structure": "a guess, made by putting other elements into another crystal's structure, and relaxing or resizing it with learned potentials"}, "ground_state": {"method": "r²SCAN", "program": "our DFT code", "energy_above_hull_meV_per_atom": 49, "magnetic_order": "none"}, "notes_on_the_results": {"notes": ["Within 1.5 eV of the Fermi level the density of states, per eV and atom and averaged over about 0.1 eV, is highest (0.44) at −1.40 eV. Within 1.5 eV of the Fermi level it is lowest (0.23) at the upper end of that range.", "The rest of the states lies in shells that aren't named, such as most elements' outer s, or in no orbital, as between the atoms. At the Fermi level it is so large that the named shells are a poor description. Most metals' empty p shells aren't projected on, so their neighbours' counts and shares take in part of that weight."]}, "run_times": {"this_property": ["Our DFT code, r²SCAN single point with density of states (16 atoms, 300 k-points, 1,620-point k-mesh for the density of states): 59 s on 16 vCPUs (AMD EPYC)."]}}